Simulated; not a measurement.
{"formula": "Tl8Po3", "space_group": "C2/m", "property": "Bader charges", "method": {"name": "r²SCAN+rVV10, with Bader's analysis of the density", "program": "our DFT code", "known_error": "In our tests on over 100 crystals, our DFT code's and VASP's mean charges of an element differed by 0.01 e in the median, and by about 0.3 e at most, in perchlorates, where our DFT code's match a calculation with all the electrons."}, "notes": ["Sites are numbered by element in the order of the structure's list, and are given only where an element's atoms differ by 0.05 e or more.", "A Bader charge is not an oxidation state: in a salt it's usually smaller, and in an alloy it also counts how the atoms share the space.", "Our own script averages the atoms' charges, and gives any maximum of the density on a bond between two like atoms of a non-metal or metalloid to those atoms.", "Electrons between the atoms, as in an electride, count as an atom's unless the density has a maximum there.", "The values leave out spin–orbit coupling.", "The remaining notes are on the crystal's structure and ground state.", "Nearly all the compounds of Po from which the hull is built are copies of like elements' compounds, so a missing competing phase is likelier than usual."], "structure": {"cell": {"a": 11.883, "b": 4.585, "c": 13.717, "beta": 107.89}, "sites": [["Tl", "4i", 0.1802, 0, 0.2717], ["Tl", "4i", 0.2687, 0, 0.9113], ["Tl", "4i", 0.3706, 0, 0.5411], ["Tl", "4i", 0.4571, 0, 0.179], ["Po", "2a", 0, 0, 0], ["Po", "4i", 0.0945, 0, 0.6491]], "relaxed_in": "r²SCAN+rVV10", "starting_structure": "a guess, made by putting other elements into another crystal's structure, with its cell estimated from like compounds, by learned potentials and a fit to DFT's volumes"}, "values": {"mean_charges_e": {"Tl": 0.21, "Po": -0.57}, "charges_of_unlike_sites_e": {"Tl1": 0.21, "Tl2": 0.19, "Tl3": 0.26, "Tl4": 0.18}, "mean_basin_volumes_Å3": {"Tl": 29.9, "Po": 38.8}}, "ground_state": {"method": "r²SCAN+rVV10", "program": "our DFT code", "energy_above_hull_meV_per_atom": 31, "magnetic_order": "none"}, "notes_on_the_results": {"notes": ["The remaining notes are on the crystal's structure and ground state.", "Spin–orbit coupling takes the ground state's density of states at the Fermi level from 0.24 to 0.35 per eV per atom."]}, "run_times": {"this_property": ["Our DFT code, r²SCAN+rVV10 single point with Bader charges (11 atoms, 288 k-points): 56 s on 16 vCPUs (Intel Xeon)."]}}